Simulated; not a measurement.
{"formula": "Ra2LaPaO6", "space_group": "Fm-3m", "property": "effective masses", "method": {"name": "r²SCAN without spin–orbit coupling or phonons, as the bare bands' conductivity masses, averaged over each edge's carriers at 300 K", "program": "The DFT code and BoltzTraP2 26.3.1"}, "notes": ["The distance to the next band is the least at one k-point, among the states within 0.1 eV of the edge.", "A density-of-states mass gives the effective density of states at 300 K, and can lie under the conductivity mass where a band isn't parabolic.", "Values are capped at 50 mₑ. A heavier mass is only rough, and the interpolation's noise can make it far too light.", "In reality an actinide's 5f bands are much changed by spin–orbit coupling and by correlation, which are left out, so the figures for any edge that is made of them are only a rough guide.", "The remaining notes are on the crystal's structure and ground state.", "Nearly all the compounds of Ra from which the hull is built are copies of like elements' compounds, so a missing competing phase is likelier than usual.", "Few compounds of Pa have been made, so a missing competing phase is likelier than usual.", "Where empty 5f levels set the gap, that in r²SCAN can be far narrower than a hybrid functional's, and we haven't tested it against measurement.", "With spin–orbit coupling a gap in r²SCAN is usually too narrow, so it needn't be nearer the real one than the gap without."], "caution": "Some of these results are doubtful; see the notes after them.", "structure": {"cell": {"a": 9.101}, "sites": [["Ra", "8c", 0.25, 0.25, 0.25], ["La", "4a", 0, 0, 0], ["Pa", "4b", 0.5, 0.5, 0.5], ["O", "24e", 0.261, 0, 0]], "relaxed_in": "r²SCAN", "starting_structure": "a guess, made by putting other elements into another crystal's structure, with its cell estimated from like compounds, by learned potentials and a fit to DFT's volumes"}, "values": {"electron_mass_mₑ": "over 50", "electron_density_of_states_mass_mₑ": 35, "effective_density_of_conduction_states_at_300_K_per_cm3": 5.1e+21, "conduction_bottom_at": "L", "distance_to_the_next_conduction_band_eV": 0.34, "hole_mass_mₑ": 0.88, "hole_density_of_states_mass_mₑ": 4.5, "effective_density_of_valence_states_at_300_K_per_cm3": 2.4e+20, "valence_top_at": "Γ", "distance_to_the_next_valence_band_eV": 0.0}, "ground_state": {"method": "r²SCAN", "program": "dft", "energy_above_hull_meV_per_atom": 0, "magnetic_order": "none"}, "notes_on_the_results": {"notes": ["The conduction band comes within 0.02 eV of its bottom at Γ too.", "Electrons, whose edge lies at L: 83 mₑ in all directions. Their band comes within 0.02 eV of that edge at Γ, where the gap counts as direct. Their density-of-states mass, with all bands and valleys, is 34.8 mₑ. At the edge's own wavevector, the next band lies 0.50 eV higher. Among the states within 0.1 eV of the edge, that vertical distance falls to about 0.34 eV.", "Three bands meet at the valence top, to within 5 meV."], "on_the_method": {"known_error": "We have no test on bands as narrow as its electrons', whose masses depend strongly on the functional, and whose real carriers often hop as small polarons."}}, "run_times": {"this_property": ["r²SCAN single point with band energies, 2 runs (10 atoms, 4×4×4 k-mesh): 11 s (bands at 20 k-points) and 35 s (bands at 115 k-points) on 4 vCPUs (Intel Xeon).", "r²SCAN single point with band energies, 4 runs (10 atoms, 4×4×4 k-mesh): from 13 s (bands at 246 k-points) to 34 s (bands at 320 k-points) on 16 vCPUs (Intel Xeon), summing to 89 s.", "BoltzTraP2, band interpolation and Boltzmann transport (10 atoms, 5 bands, 603 irreducible k-points): 20 s on 4 vCPUs (AMD EPYC).", "Together these used 28 vCPU-minutes."]}}